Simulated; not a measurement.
{"step": "cyclo[CH(O)CH2CH2CHCHCH2CH2CH]* → cyclo[C(O)CH2CH2CHCHCH2CH2CH]* + H*", "face": "Cu(111)", "method": "r²SCAN+rVV10 single points in two plane-wave PAW programs, our DFT code and VASP 6.6.1 (at 600 eV, mostly on its GW or hard potentials, with real-space projectors and from a rough start in RPBE), on a saddle and the minima on its two sides, as rev-vdW-DF2 made them from a learned potential's path. They share the slab of 64 atoms, the k-mesh and the smearing. Both values are without spin, so that they can be compared. rev-vdW-DF2 found no moment at the saddle, though r²SCAN may have a lower, magnetic state. The minima needn't be the lowest states of the reactants and products, and a star marks what is adsorbed. This tests the programs, and says nothing of the functional's own error.", "bonded": {"before": "O to 3 Cu; C to 1 Cu", "top": "O to 2 Cu; C to 1 Cu (×2); H to 1 Cu", "after": "O to 2 Cu; H to 3 Cu"}, "top_above_the_minimum_before_it_eV": {"our DFT code": 0.41, "VASP": 0.405, "difference": "0.005 eV, 1.2% of their mean size"}, "top_above_the_minimum_after_it_eV": {"our DFT code": 0.847, "VASP": 0.842, "difference": "0.005 eV, 0.6% of their mean size"}, "run_times": ["r²SCAN+rVV10 single point on a slab in our DFT code, with a search for lower electronic states, 3 runs (85 atoms): 212 to 908 s each on 16 vCPUs (AMD EPYC, Intel Xeon)."]}